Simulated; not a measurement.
{"formula": "RbK2CmV2O8", "space_group": "P-3m1", "property": "orbital make-up of the electronic states", "method": {"name": "r²SCAN, with Löwdin's projections of the states", "program": "our DFT code", "known_error": "In our tests on 61 crystals, our DFT code and VASP agreed within 0.05 eV on a centre and 1 point on a share nine times in ten, but another choice of orbitals often changes a share by 10 to 60% of itself, and typically moves a centre by 0.1 eV, or by 0.3 for an early metal's d and 0.7 for a metal's p."}, "notes": ["Our DFT code projects the states on free atoms' orbitals, made orthogonal by Löwdin's method, and our own script averages over energy, so counts and shares are approximate.", "A shell's centre is the mean energy of the middle 80% of its filled states, over all its element's atoms, and its marks are the means around their 10% and 90% points. Its count includes its share of the bonds, so a formally empty shell has one too.", "What a shell has below the lowest energy that is counted, as in the 2s bands of N, O and F, is left out, so its count can be short.", "Energies are from the valence-band top, and states are counted down to −12 eV, or −17 for Rb 4p and K 3p. A shell may have gaps between its marks, so its centre is a mean and needn't be a level. Weight in a distant band can pull a mark far out, and the centre too.", "In reality the 5f states of Cm are much changed by spin–orbit coupling and by correlation, which are left out, so their figures are only a rough guide.", "The shares of the highest filled and the lowest empty state are means over any states that are degenerate with them. Those within 0.3 eV can differ, since a flatter band nearby can outweigh that state.", "The rest of the states lies in shells that aren't named, such as most elements' outer s, or in no orbital, as between the atoms. Most metals' empty p shells aren't projected on, so their neighbours' counts and shares take in part of that weight.", "The d shell of Cm is wide enough to take in part of the neighbours' states, so its weight in the filled states can be too high.", "These states are calculated without spin–orbit coupling, which would split Rb 4p.", "The remaining notes are on the crystal's structure and ground state.", "Nearly all the compounds of Cm from which the hull is built are copies of like elements' compounds, so a missing competing phase is likelier than usual.", "The gap in r²SCAN is typically 20 to 30% too narrow, by our tests.", "With spin–orbit coupling a gap in r²SCAN is usually too narrow, so it needn't be nearer the real one than the gap without.", "r²SCAN can choose the wrong magnetic order, or give one to a crystal that really has none."], "structure": {"cell": {"a": 6.021, "c": 7.688}, "sites": [["Rb", "1a", 0, 0, 0], ["K", "2d", "1/3", "2/3", 0.3105], ["Cm", "1b", 0, 0, 0.5], ["V", "2d", "1/3", "2/3", 0.7608], ["O", "2d", "1/3", "2/3", 0.9753], ["O", "6i", 0.1777, 0.8223, 0.6808]], "relaxed_in": "r²SCAN", "starting_structure": "a guess, made by putting other elements into another crystal's structure, with its cell estimated from like compounds, by learned potentials and a fit to DFT's volumes"}, "values": {"filled_shells": {"Rb 4p": {"electrons_per_atom": 6.0, "centre_eV": -9.42, "lower_mark_eV": -9.5, "upper_mark_eV": -9.4}, "K 3p": {"electrons_per_atom": 6.0, "centre_eV": -12.46, "lower_mark_eV": -12.5, "upper_mark_eV": -12.4}, "Cm 6d": {"electrons_per_atom": 1.2, "centre_eV": -3.32, "lower_mark_eV": -4.2, "upper_mark_eV": -1.7}, "Cm 5f": {"electrons_per_atom": 7.1, "centre_eV": -0.65, "lower_mark_eV": -2.4, "upper_mark_eV": -0.1}, "V 3d": {"electrons_per_atom": 3.0, "centre_eV": -3.59, "lower_mark_eV": -4.2, "upper_mark_eV": -2.7}, "O 2p": {"electrons_per_atom": 4.9, "centre_eV": -2.54, "lower_mark_eV": -4.0, "upper_mark_eV": -1.1}}, "shares_within_0.3_eV_of_the_valence_band_top_percent": {"Cm 5f": 72, "O 2p": 22, "V 3d": 3, "the rest": 2}, "shares_within_0.3_eV_of_the_conduction_band_bottom_percent": {"V 3d": 65, "O 2p": 18, "Cm 6d": 11, "Cm 5f": 2, "the rest": 4}, "shares_of_the_highest_filled_state_percent": {"Cm 5f": 67, "O 2p": 29, "V 3d": 2, "the rest": 2}, "shares_of_the_lowest_empty_state_percent": {"V 3d": 65, "Cm 6d": 16, "O 2p": 14, "the rest": 4}}, "ground_state": {"method": "r²SCAN", "program": "our DFT code", "energy_above_hull_meV_per_atom": 10, "magnetic_order": "antiferromagnetic"}, "notes_on_the_results": {"notes": ["The highest energy at which Rb 4p holds most of the states is −9.38 eV, and the next band begins 4.95 eV above that. The highest energy at which K 3p holds most of the states is −12.38 eV, and the next band begins 2.90 eV above that."]}, "run_times": {"this_property": ["Our DFT code, r²SCAN single point with density of states (28 atoms, 5×5×5 k-mesh, 11×11×11 k-mesh for the density of states, spin-polarised): 5.2 min on 16 vCPUs (Intel Xeon)."]}}